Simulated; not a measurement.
{"material": "Cmcm SrSn(010) on R-3m Ba₃As₂O₈(0001)", "family": "metals on semiconductors and insulators", "design": {"substrate": "Ba3As2O8", "film": "SrSn", "fit": 1}, "method": "One abrupt interface between two stoichiometric slabs in vacuum, at 0 K, with the film strained to the substrate. Indices are on the axes of each space group's standard setting. Each crystal was relaxed beforehand in r²SCAN+rVV10 in VASP. The learned potential PET-MAD ranked its faces and endings, and with D3 chose the arrangement, and but for magnetic metals and some other magnets set the film's thinning and inner displacements and each slab's far face, which DFT holds as they are. r²SCAN+rVV10 in our DFT code (PAW, 480 eV, dipole correction) relaxed up to 6 Å on each side of the interface, and the same atoms of each slab alone, for up to three pairs of endings. The values are those of the pair with the highest work of separation less the cost of its two cuts, which is the potential's less what the bare slabs gain in DFT. Band edges are those of the unstrained bulk crystals in HSE06, plus any spin–orbit shift from r²SCAN in VASP, lined up by the atoms' potentials in each slab's middle, and followed to the interface along any field there.", "check_against_measurements": {"summary": "The barriers were compared with published measurements on 249 pairs, whatever face was measured and with a pair's two barriers related by its measured gap, and were 0.45 eV off for electrons and 0.53 for holes (root mean square), with the largest misses on wide gaps. Their differences between two substrates under one metal beat predicting none, though for electrons only narrowly without the gaps of over 5 eV, but those between two metals on one substrate didn't: they were 0.44 eV off against 0.38, though 70% of those measured at 0.2 eV or more had the right sign. The works were compared with those of 62 pairs, mostly from liquid drops on ceramics or glass and then raised by 28% (the median by which the solid metals' calculated surface energies exceed their liquids' measured surface tensions), and were 0.76 J/m² too high on average, most of all on nitrides, SiC and diamond, and their differences were worse than predicting none (1.04 against 0.54 J/m²). The dipole is unchecked. Where two metals' barriers were calculated to differ by 0.65 eV or more, the measured difference was typically a third of that, so a ranking of metals is the calculation's, and may not hold in real contacts. The 25 electron barriers that were calculated at 0.6 eV or less, with 1.5 eV or more for holes, were 0.5 eV too low on average. About a fifth of the library was added after this comparison: most of its magnets, ordered alloys and semimetals, every crystal of over 24 atoms, and those with Pr, Nd or a noble gas. Eleven electron barriers with those metals, seven of them Cr's, were then 0.77 eV off, or 0.43 without Cr on BN, which was 2.2 eV too low. Three more were stopped unfinished.", "properties": {"electron barrier": {"bar": "missed, with an error in a change of substrate of 0.63 eV, against a bar of 0.40 and 1.31 for predicting no change", "least_change_taken_as_resolved": "0.65 eV"}, "hole barrier": {"bar": "missed, with an error in a change of substrate of 0.80 eV, against a bar of 0.40 and 1.71 for predicting no change", "least_change_taken_as_resolved": "0.8 eV"}}, "failed": {"a barrier's change between two metals on one substrate": "an error of 0.44 eV, against a bar of 0.40 and 0.38 for predicting no change", "work of separation": "an error in a change of 1.04 J/m², against a bar of 0.45 and 0.54 for predicting no change"}}, "known_limit": "Against measurements of liquid metals on crystals with a gap, this method's works of separation did worse than predicting no change. They are those of ideal, clean faces, and can be many times the measured ones, above all on diamond, SiC and nitrides. Our DFT code often warns that a k-mesh, which is shifted off Γ, lacks the crystal's symmetry. For 107 bulk crystals with that warning, the HSE06 gaps were within 0.1 eV of VASP's. Its effect on the slabs is untested.", "warnings": ["Nothing tests how far the two crystals would react in time, or whether this interface could be grown. Other faces, endings or oxygen contents can give very different values."], "caution": "Some of these results are doubtful; see the notes after them.", "substrate": {"formula": "Ba3As2O8", "space_group": "R-3m", "lattice_lengths_A": [5.752, 5.752, 21.204], "face": "(0001)", "cells_in_the_ending": 1, "outer_planes_before_relaxing": "Ba, O₃ at 0.6 Å, As at 1.1 Å, BaO₂ at 2.7 Å", "on_the_relaxed_bare_face": "each element's outermost atom lies at a depth of 0.0 Å for Ba, 0.4 Å for O and 1.0 Å for As", "hse06_gap_eV": 6.27, "r2scan_rvv10_gap_without_spin_orbit_coupling_eV": 5.1, "spin_orbit_coupling_included": true, "bare_ionisation_energy_eV": 5.75, "bare_electron_affinity_eV": -0.52}, "film": {"formula": "SrSn", "space_group": "Cmcm", "lattice_lengths_A": [5.071, 12.067, 4.5], "face": "(010)", "cells_in_the_ending": 1, "outer_planes_before_relaxing": "Sr, Sn at 0.7 Å, Sn at 2.6 Å", "on_the_relaxed_bare_face": "each element's outermost atom lies at a depth of 0.0 Å for Sr and 0.6 Å for Sn", "note": "The lattice lengths are the unstrained crystal's, and the bare levels the strained film's.", "bare_work_function_eV": 1.99}, "fit": "4 cells of SrSn(010) on 3 of Ba₃As₂O₈(0001), with [102] along [10-10], in 86.0 Å² and 149 atoms; the film is strained by −1.8% and −4.1% in the plane and +1.5% along its normal", "values": {"electron_barrier_eV": 0.55, "hole_barrier_eV": 5.72, "work_of_separation_J_per_m2": 0.66, "shortest_distance_across_A": 2.63, "interface_dipole_eV": 1.96}, "standard_errors": {"electron_barrier_eV": 0.08, "hole_barrier_eV": 0.08, "interface_dipole_eV": 0.08}, "definitions": {"electron_barrier_eV": "The substrate's conduction edge less the Fermi level.", "hole_barrier_eV": "The Fermi level less the substrate's valence edge.", "work_of_separation_J_per_m2": "The energy to part the interface into two relaxed slabs, with the film still strained.", "shortest_distance_across_A": "The shortest distance between an atom of the substrate and one of the film.", "interface_dipole_eV": "How far joining raises the film's levels against the substrate's, from where a common vacuum level puts them.", "standard_errors": "Rough allowances for tied endings, a field in a slab, charge in r²SCAN's bands or a semimetal's gap on the k-mesh. They aren't statistical, and leave out the method's own error."}, "search": ["the learned potential PET-MAD, with D3's dispersion, relaxed 32 placings, and has a work of separation of 0.86 J/m² for this one", "Ba₃As₂O₈ ends, before relaxing and in one cell of its face, in Ba, O₃ at 0.6 Å, As at 1.1 Å, BaO₂ at 2.7 Å", "SrSn ends, before relaxing and in one cell of its face, in Sr, Sn at 0.7 Å, Sn at 2.6 Å"], "other_endings": [], "bonding": "shortest distance across 2.63 Å (Sr–O, the film's atom first); contacts within 1.17 times their covalent radii and 0.7 Å of both atoms' shortest: Sr–O 5.8 per nm² at 2.63–3.00 Å, Sn–Ba 4.7 per nm² at 3.44–3.88 Å, Sr–Ba 1.2 per nm² at 3.56 Å, Sr–As 1.2 per nm² at 3.58 Å", "structure": {"cell_A": [[0.0, 9.963, 0.0], [-8.628, -4.981, 0.0], [0.0, 0.0, 44.8]], "symbols": "Ba O O O As O Ba O As O O O Ba Ba O O O As O Ba O As O O O Ba Ba O O O As O Ba O As O O O Ba Ba O O O As O Ba O As O O O Ba Ba O O O As O Ba O As O O O Ba Ba O O O As O Ba O As O O O Ba Ba O O O As O Ba O As O O O Ba Ba O O O As O Ba O As O O O Ba Ba O O O As O Ba O As O O O Ba Sr Sn Sn Sr Sr Sn Sn Sr Sr Sn Sn Sr Sr Sn Sn Sr Sr Sn Sn Sr Sr Sn Sn Sr Sr Sn Sn Sr Sr Sn Sn Sr", "substrate_atoms": 117, "positions_from_the_learned_potential_A": [[-5.75, -0.0, 6.82], [-1.5, 2.44, 7.25], [-4.24, 2.47, 7.26], [-2.89, 0.08, 7.25], [-2.88, 1.66, 7.85], [-5.75, -0.0, 9.28], [-5.75, 3.33, 9.33], [-2.88, 1.65, 9.54], [-5.75, -0.0, 10.97], [-4.26, 4.18, 11.52], [-7.24, 4.18, 11.52], [-5.75, 1.6, 11.52], [-2.88, 1.66, 12.09], [-5.75, 3.32, 13.74], [-4.36, 0.8, 14.31], [-1.39, 0.8, 14.31], [-2.88, 3.38, 14.31], [-5.75, 0.0, 14.89], [-5.75, 3.32, 16.32], [-2.88, 1.66, 16.45], [-2.88, 4.98, 16.58], [-5.75, 3.32, 18.01], [-7.14, 2.52, 18.59], [-4.36, 2.52, 18.59], [-5.75, 4.92, 18.59], [-5.75, 0.0, 19.16], [-2.88, 1.66, 20.81], [-4.35, 4.11, 21.47], [-7.13, 4.11, 21.31], [-5.75, 1.7, 21.51], [-5.77, 3.33, 21.96], [-3.25, 1.85, 23.62], [-5.56, -0.1, 23.57], [-5.96, 3.49, 23.63], [-2.82, 1.68, 25.25], [-4.08, 0.85, 26.08], [-1.39, 0.81, 25.5], [-2.7, 3.22, 25.96], [-5.69, 3.24, 26.06], [-8.62, 4.98, 6.82], [-4.37, 7.43, 7.25], [-7.12, -2.51, 7.26], [-5.77, 5.06, 7.25], [-5.75, 6.64, 7.85], [-8.63, 4.98, 9.28], [-8.63, -1.66, 9.33], [-5.75, 6.63, 9.54], [-8.63, 4.98, 10.97], [-7.14, -0.8, 11.52], [-1.49, 4.18, 11.52], [-0.0, 1.6, 11.52], [-5.75, -3.32, 12.09], [-0.0, 3.32, 13.74], [-7.24, -4.18, 14.31], [-4.26, 5.78, 14.31], [-5.75, -1.6, 14.31], [-0.0, 0.0, 14.89], [-8.63, -1.66, 16.32], [-5.75, -3.32, 16.45], [-5.75, -0.0, 16.58], [-0.0, 3.32, 18.01], [-1.39, 2.52, 18.59], [-7.24, -2.46, 18.59], [0.0, 4.92, 18.59], [-0.0, 0.0, 19.16], [-5.75, -3.32, 20.81], [-7.22, -0.86, 21.51], [-1.37, 4.1, 21.34], [-8.61, -3.28, 21.5], [-0.01, 3.32, 21.98], [-5.89, -3.19, 23.55], [-8.47, 4.87, 23.57], [-0.19, 3.42, 23.66], [-5.65, 6.57, 25.21], [-6.96, 5.77, 25.94], [-4.22, 5.76, 25.64], [-5.61, -1.88, 26.01], [-8.46, -1.76, 26.09], [-2.87, 4.98, 6.82], [-7.25, 2.44, 7.25], [-1.37, 7.45, 7.26], [-0.01, 5.06, 7.25], [-8.63, 1.66, 7.85], [-2.88, 4.98, 9.28], [-2.87, -1.66, 9.33], [-0.0, 6.63, 9.54], [-2.88, 4.98, 10.97], [-1.39, -0.8, 11.52], [-4.36, -0.8, 11.52], [-2.88, 6.58, 11.52], [-0.0, 6.64, 12.09], [-2.88, -1.66, 13.74], [-1.49, 5.78, 14.31], [-7.14, 0.8, 14.31], [0.0, 8.36, 14.31], [-2.88, 4.98, 14.89], [-2.88, -1.66, 16.32], [0.0, 6.64, 16.45], [-0.0, -0.0, 16.58], [-2.88, -1.66, 18.01], [-4.26, -2.46, 18.59], [-1.49, 7.5, 18.59], [-2.88, -0.06, 18.59], [-2.88, 4.98, 19.16], [0.0, 6.64, 20.81], [-1.48, 9.11, 21.48], [-4.25, -0.87, 21.3], [-2.86, 6.68, 21.47], [-2.89, -1.65, 21.94], [-0.35, 6.88, 23.6], [-2.73, 4.89, 23.56], [-3.1, -1.54, 23.62], [-8.61, 1.61, 25.23], [-1.27, 5.71, 25.93], [-7.15, 0.81, 25.46], [-8.54, 3.11, 26.07], [-2.79, 8.28, 26.05], [-7.43, 0.25, 37.98], [-6.35, -2.87, 37.42], [-0.96, 6.47, 35.45], [-8.51, -1.62, 34.71], [-0.97, 6.45, 31.92], [-8.47, -1.62, 31.3], [-7.51, 0.2, 29.31], [-6.2, -2.93, 28.51], [-0.96, 1.49, 37.98], [-8.51, 3.36, 37.42], [-3.12, 2.74, 35.45], [-2.04, -0.38, 34.71], [-3.09, 2.77, 31.93], [-2.01, -0.32, 31.28], [-0.94, 1.61, 29.35], [-8.53, 3.41, 28.6], [-5.27, 3.98, 37.98], [-4.19, 0.87, 37.42], [-7.43, 5.23, 35.45], [-6.35, 2.12, 34.71], [-7.43, 5.23, 31.97], [-6.39, 2.06, 31.27], [-5.3, 3.97, 29.47], [-4.2, 0.85, 28.63], [-3.12, 7.72, 37.98], [-2.04, 4.61, 37.42], [-5.28, -1.0, 35.45], [-4.2, 5.85, 34.71], [-5.27, -0.99, 31.98], [-4.21, 5.86, 31.33], [-3.1, 7.73, 29.48], [-2.35, 4.74, 28.04]], "relaxed_positions_A": [[-5.75, -0.0, 6.82], [-1.5, 2.44, 7.25], [-4.24, 2.47, 7.26], [-2.89, 0.08, 7.25], [-2.88, 1.66, 7.85], [-5.75, -0.0, 9.28], [-5.75, 3.33, 9.33], [-2.88, 1.65, 9.54], [-5.75, 0.0, 10.97], [-4.26, 4.18, 11.52], [-7.24, 4.18, 11.52], [-5.75, 1.6, 11.52], [-2.88, 1.66, 12.09], [-5.75, 3.32, 13.74], [-4.36, 0.8, 14.31], [-1.39, 0.8, 14.31], [-2.88, 3.38, 14.31], [-5.75, 0.0, 14.89], [-5.75, 3.32, 16.32], [-2.88, 1.66, 16.45], [-2.88, 4.98, 16.58], [-5.75, 3.32, 18.01], [-7.14, 2.52, 18.59], [-4.36, 2.52, 18.59], [-5.75, 4.92, 18.59], [-5.75, 0.0, 19.16], [-2.88, 1.66, 20.81], [-4.35, 4.11, 21.4], [-7.12, 4.1, 21.25], [-5.75, 1.71, 21.43], [-5.76, 3.33, 21.91], [-3.25, 1.82, 23.53], [-5.55, -0.08, 23.56], [-5.94, 3.47, 23.58], [-2.83, 1.68, 25.17], [-4.09, 0.88, 26.0], [-1.41, 0.82, 25.41], [-2.71, 3.24, 25.84], [-5.67, 3.29, 26.06], [-8.62, 4.98, 6.82], [-4.37, 7.43, 7.25], [-7.12, -2.51, 7.26], [-5.77, 5.06, 7.25], [-5.75, 6.64, 7.85], [-8.63, 4.98, 9.28], [-8.63, -1.66, 9.33], [-5.75, 6.63, 9.54], [-8.63, 4.98, 10.97], [-7.14, -0.8, 11.52], [-1.49, 4.18, 11.52], [0.0, 1.6, 11.52], [-5.75, -3.32, 12.09], [0.0, 3.32, 13.74], [-7.24, -4.18, 14.31], [-4.26, 5.78, 14.31], [-5.75, -1.6, 14.31], [0.0, 0.0, 14.89], [-8.63, -1.66, 16.32], [-5.75, -3.32, 16.45], [-5.75, 0.0, 16.58], [0.0, 3.32, 18.01], [-1.39, 2.52, 18.59], [-7.24, -2.46, 18.59], [0.0, 4.92, 18.59], [0.0, 0.0, 19.16], [-5.75, -3.32, 20.81], [-7.22, -0.86, 21.43], [-1.36, 4.1, 21.28], [-8.61, -3.28, 21.44], [0.0, 3.32, 21.93], [-5.9, -3.18, 23.42], [-8.47, 4.84, 23.56], [-0.17, 3.42, 23.6], [-5.67, 6.6, 25.08], [-6.99, 5.79, 25.78], [-4.26, 5.78, 25.5], [-5.64, -1.85, 25.85], [-8.47, -1.76, 26.08], [-2.87, 4.98, 6.82], [-7.25, 2.44, 7.25], [-1.37, 7.45, 7.26], [-0.01, 5.06, 7.25], [-8.63, 1.66, 7.85], [-2.88, 4.98, 9.28], [-2.87, -1.66, 9.33], [-0.0, 6.63, 9.54], [-2.88, 4.98, 10.97], [-1.39, -0.8, 11.52], [-4.36, -0.8, 11.52], [-2.88, 6.58, 11.52], [0.0, 6.64, 12.09], [-2.88, -1.66, 13.74], [-1.49, 5.78, 14.31], [-7.14, 0.8, 14.31], [0.0, 8.36, 14.31], [-2.88, 4.98, 14.89], [-2.88, -1.66, 16.32], [0.0, 6.64, 16.45], [0.0, 0.0, 16.58], [-2.88, -1.66, 18.01], [-4.26, -2.46, 18.59], [-1.49, 7.5, 18.59], [-2.88, -0.06, 18.59], [-2.88, 4.98, 19.16], [0.0, 6.64, 20.81], [-1.48, 9.1, 21.41], [-4.24, -0.86, 21.25], [-2.86, 6.69, 21.41], [-2.89, -1.65, 21.9], [-0.34, 6.88, 23.54], [-2.71, 4.89, 23.55], [-3.08, -1.54, 23.57], [-8.62, 1.61, 25.18], [-1.28, 5.71, 25.85], [-7.16, 0.81, 25.4], [-8.55, 3.12, 26.0], [-2.81, 8.26, 26.05], [-7.44, 0.25, 38.02], [-6.36, -2.87, 37.46], [-0.97, 6.47, 35.49], [-8.52, -1.62, 34.74], [-0.98, 6.45, 31.98], [-8.5, -1.62, 31.29], [-7.52, 0.21, 29.27], [-6.24, -2.92, 28.59], [-0.97, 1.49, 38.02], [-8.52, 3.36, 37.46], [-3.13, 2.74, 35.49], [-2.05, -0.38, 34.74], [-3.12, 2.75, 31.98], [-2.03, -0.33, 31.28], [-0.97, 1.58, 29.3], [-8.53, 3.4, 28.61], [-5.29, 3.98, 38.02], [-4.21, 0.87, 37.46], [-7.44, 5.23, 35.49], [-6.37, 2.12, 34.74], [-7.45, 5.23, 32.01], [-6.39, 2.07, 31.27], [-5.29, 3.97, 29.42], [-4.23, 0.84, 28.63], [-3.13, 7.72, 38.02], [-2.05, 4.61, 37.46], [-5.29, -1.0, 35.49], [-4.21, 5.85, 34.74], [-5.29, -1.0, 32.01], [-4.22, 5.85, 31.33], [-3.11, 7.72, 29.43], [-2.25, 4.7, 28.2]], "largest_force_eV_per_A": 0.041}, "notes_on_the_results": {"warnings": ["The slab of Ba₃As₂O₈ carries a field, by which its levels are put 0.52 eV lower at the interface than in its middle. The values are less sure for that."]}, "run_times": ["structure search with the learned potential PET-MAD and D3 (149 atoms): 385 s on 16 vCPUs (AMD EPYC).", "r²SCAN+rVV10 potentials and edges of a bulk crystal in our DFT code (13 atoms): 8 s on 16 vCPUs (AMD EPYC).", "HSE06 band edges of a bulk crystal in our DFT code (13 atoms): 15 s on 16 vCPUs (AMD EPYC).", "r²SCAN+rVV10 relaxation of a slab in our DFT code (149 atoms): 2,262 s on 16 vCPUs (Intel Xeon).", "r²SCAN+rVV10 single point of a slab in our DFT code, 2 runs (32 to 149 atoms): 59 to 5,546 s each on 16 vCPUs (AMD EPYC, Intel Xeon).", "r²SCAN+rVV10 relaxation of a slab in our DFT code, 2 runs (32 to 117 atoms): 26 to 188 s each on 16 vCPUs (Intel Xeon).", "r²SCAN+rVV10 single point of a slab in our DFT code (117 atoms): 179 s on 16 vCPUs (Intel Xeon)."]}